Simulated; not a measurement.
{"series": "Adsorption of trimethylsilyl compounds, Me3SiX, on Si(111), with one CH₃ on each top Si atom", "what_changes": "the group X", "about": "These values are gathered from the members' own records, and the series may have further members that aren't given here. A pair of members is compared in the methods that have both. The methods disagree on it if two put it in opposite orders, each by more than any stated margin, and it's otherwise too close to tell if one is within that margin. Signs are counted likewise. A percentage is null where the mean size is within the margin. Agreement between methods doesn't show that they're right.", "quantities": [{"quantity": "adsorption energy, in eV", "methods_and_checks": ["Plane-wave PAW DFT, with one adsorbate in a periodic slab's cell. A learned potential proposed the poses, r²SCAN+rVV10 relaxed the best, and the other functionals took its lowest structure, which they relaxed again on metals and left as it was elsewhere, so another form may be lower in them. Each value is for the lowest structure found in which the adsorbate stays whole, counted from the clean slab and the free adsorbate, and is negative for binding. A member that reacted in every start, or in effect in its lowest structure, is missing. Reactions weren't searched for and no barrier was calculated, so a member with no remark on a lower product may be only metastable too. Members can also differ in their cell, as each one's coverage shows, and unlike surfaces in their slab's thickness and in how fully they're ended."], "members": [{"member": "SiHMe3", "note": "0.9 per nm²; no bond to the surface; its class is unchecked against measurements", "r²SCAN+rVV10": -0.27, "rev-vdW-DF2": -0.26, "RPBE-D3": -0.28, "HSE06-D3": -0.31, "ωB97M-V": -0.31}, {"member": "SiMe4", "note": "0.9 per nm²; no bond to the surface; its class is unchecked against measurements", "r²SCAN+rVV10": -0.28, "rev-vdW-DF2": -0.27, "RPBE-D3": -0.29, "HSE06-D3": -0.32, "ωB97M-V": -0.32}, {"member": "SiMe3Cl", "note": "0.9 per nm²; no bond to the surface; its class is unchecked against measurements", "r²SCAN+rVV10": -0.3, "rev-vdW-DF2": -0.29, "RPBE-D3": -0.3, "HSE06-D3": -0.34, "ωB97M-V": -0.35}, {"member": "SiMe3(NMe2)", "note": "0.9 per nm²; no bond to the surface; its class is unchecked against measurements", "r²SCAN+rVV10": -0.43, "rev-vdW-DF2": -0.4, "RPBE-D3": -0.41, "HSE06-D3": -0.45, "ωB97M-V": -0.49}, {"member": "SiMe3(NHSiMe3)", "note": "0.9 per nm²; no bond to the surface; its class is unchecked against measurements", "r²SCAN+rVV10": -0.43, "rev-vdW-DF2": -0.41, "RPBE-D3": -0.43, "HSE06-D3": -0.48, "ωB97M-V": -0.5}], "agreement": {"margin": 0.05, "all methods": {"on_each_member's_sign": {"agree": 5, "disagree": 0}, "on_each_pair's_order": {"agree": 6, "disagree": 0, "too_close_to_tell": 4}}, "rev-vdW-DF2 against r²SCAN+rVV10": {"on_each_member's_sign": {"agree": 5, "disagree": 0}, "on_each_pair's_order": {"agree": 6, "disagree": 0, "too_close_to_tell": 4}, "mean_difference": 0.016, "mean_absolute_difference_as_percent_of_the_mean_size": 4.7, "mean_absolute_difference_in_changes_between_members_as_percent_of_their_mean_size": 10.6}, "RPBE-D3 against r²SCAN+rVV10": {"on_each_member's_sign": {"agree": 5, "disagree": 0}, "on_each_pair's_order": {"agree": 6, "disagree": 0, "too_close_to_tell": 4}, "mean_difference": 0.0, "mean_absolute_difference_as_percent_of_the_mean_size": 2.3, "mean_absolute_difference_in_changes_between_members_as_percent_of_their_mean_size": 14.9}, "HSE06-D3 against r²SCAN+rVV10": {"on_each_member's_sign": {"agree": 5, "disagree": 0}, "on_each_pair's_order": {"agree": 6, "disagree": 0, "too_close_to_tell": 4}, "mean_difference": -0.038, "mean_absolute_difference_as_percent_of_the_mean_size": 11.1, "mean_absolute_difference_in_changes_between_members_as_percent_of_their_mean_size": 12.8}, "ωB97M-V against r²SCAN+rVV10": {"on_each_member's_sign": {"agree": 5, "disagree": 0}, "on_each_pair's_order": {"agree": 6, "disagree": 0, "too_close_to_tell": 4}, "mean_difference": -0.052, "mean_absolute_difference_as_percent_of_the_mean_size": 15.2, "mean_absolute_difference_in_changes_between_members_as_percent_of_their_mean_size": 17.0}}}]}